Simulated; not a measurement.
{"formula": "InAsO4", "space_group": "Pnma", "property": "band gap", "method": {"name": "HSE06, without phonons or spin–orbit coupling, but for the values that name the coupling", "program": "dft"}, "notes": ["Coordinates of k are in the reciprocal axes of the conventional cell."], "values": {"band_gap_eV": 4.01, "gap_type": "indirect", "valence_top_at": "zone-boundary point k = (0.5, 0, 0.5)", "conduction_bottom_at": "Γ", "least_direct_gap_eV": 4.21, "least_direct_gap_at": "Γ", "band_gap_with_spin_orbit_eV": 4.01}, "structure": {"cell": {"a": 9.323, "b": 6.962, "c": 4.95}, "sites": [["In", "4a", 0, 0, 0], ["As", "4c", 0.1797, 0.25, 0.4796], ["O", "4c", 0.1193, 0.25, 0.8051], ["O", "4c", 0.3628, 0.25, 0.44], ["O", "8d", 0.1269, 0.0441, 0.3382]], "relaxed_in": "r²SCAN", "starting_structure": "a guess, made by putting other elements into another crystal's structure, and relaxing or resizing it with learned potentials"}, "ground_state": {"method": "r²SCAN", "program": "dft", "energy_above_hull_meV_per_atom": 7, "band_gap_eV": 2.86, "magnetic_order": "none"}, "notes_on_the_results": {"notes": ["Spin–orbit coupling doesn't change the gap in r²SCAN on this structure, and so is taken not to change HSE06's.", "The remaining notes are on the crystal's structure and ground state.", "The crystal lies 7 meV per atom above another structure of this formula, one from our own calculations in space group Pbcn."], "on_the_method": {"known_error": "In our tests on crystals other than halides to which it gave 4 to 6 eV, HSE06 missed 14 measured band gaps by 0.4 eV on average, nearly always too narrow, and 28 edges of absorption by as much, either way."}}, "run_times": {"this_property": ["HSE06 single point (24 atoms, 32 k-points): 24 s on 16 vCPUs (AMD EPYC).", "r²SCAN+SOC single point with band energies (24 atoms, 36 k-points, with a search for the band edges over many further k-points): 24 s on 16 vCPUs (AMD EPYC).", "Together these used 13 vCPU-minutes.", "Of these, the runs added for a study of the band edges with spin–orbit coupling (methods run: r²SCAN+SOC) used 6.4 vCPU-minutes.", "A calculation may also rest on runs that weren't added for it."]}}